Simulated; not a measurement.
{"title": "Diffusion of V through Ni₃Si, as an interstitial", "series": ["Guests in Ni₃Si, between the sites", "V in silicides, between the sites"], "method": "Plane-wave PAW DFT in our DFT code, in a neutral periodic cell of the ideal crystal, of fixed size, at 0 K, with no zero-point energy or spin–orbit coupling. The learned potential PET-MAD-S 1.6 proposed starting structures, and gives none of the values. r²SCAN relaxed them with quicker settings: a 2×2×2 k-mesh, a smearing of 0.2 eV, coarser grids, larger cores for a host's late metals, and plane waves that fade out around 390 eV. r²SCAN's energies are single points at those structures, on a 7×7×7 mesh (interpolated from a coarser one) with that cutoff at 510 eV and a search for lower electronic and magnetic states, and are extrapolated from a smearing of 0.1 eV to none. PBEsol, RPBE and optB86b-vdW gave single points on the coarse mesh, with spin only where r²SCAN has moments and with those structures stretched to each one's own lattice, and take r²SCAN's correction for the mesh.", "search": "The potential found 13 forms and tried 101 paths between them. r²SCAN then made 28 relaxations, screened the saddles that could matter by single points, and made 14 climbing-image elastic bands, from bent starts. No saddle's vibrations were calculated. The search lets the guest push out a host atom that stays near, but adds no other defect to the ideal crystal. This is diffusion through the perfect lattice, while in a real film grain boundaries are often much faster.", "definitions": "The migration barrier is the highest saddle of the lowest path found on which the guest can travel without end, over the defect's lowest form. The highest saddle over the guest's own element is the solution energy plus the barrier. The guest comes from body-centred cubic V. A relaxation volume is by how much the defect would swell a free crystal, and directions are on the conventional cell's three axes.", "known_errors": "Interstitials' barriers in compounds haven't been checked against measurements. In tests, a final mesh 1.6 times as dense moved 9 barriers by 0.01 eV on average (0.4% of their size, and 0.03 eV at most), and 21 vacancies' formation energies by 0.03 eV on average (1.4% of their size, and 0.13 eV at most). Cells of twice the size moved 14 barriers by 0.09 eV on average (3.0% of their size, and 0.39 eV at most), and 12 vacancies' formation energies by 0.07 eV on average (2.3% of their size, and 0.29 eV at most). VASP in our DFT code's place moved 7 barriers by 0.01 eV on average (0.3% of their size, and 0.02 eV at most), and 4 vacancies' formation energies by 0.01 eV on average (0.3% of their size, and 0.02 eV at most). The search can miss a lower path or form. Of 53 routes that a test searched again, twice as hard and with other potentials, 4 ended with a saddle or a resting form over 0.1 eV lower, and 2 with one that much higher, by up to 23% of the barrier. ", "host": {"name": "Ni₃Si", "structure": "Cu₃Au type", "space_group": "Pm-3m (221)", "r²SCAN lattice constants, Å": [3.464, 3.464, 3.464], "r²SCAN bulk modulus, GPa": 240, "supercell": "108 sites, at least 10.39 Å from their images", "formation energy, eV per atom": {"r²SCAN": -0.43, "PBEsol": -0.53, "RPBE": -0.43, "optB86b-vdW": -0.45}, "r²SCAN mean Bader charges, e": {"Ni": -0.16, "Si": 0.47}, "r²SCAN chemical potentials, in eV from the pure elements'": {"Ni-rich": {"Ni": 0.0, "Si": -1.74}, "Si-rich": {"Ni": -0.58, "Si": 0.0}}}, "values": {"migration barrier, eV": {"r²SCAN": 0.97, "PBEsol": 0.82, "RPBE": 0.75, "optB86b-vdW": 0.73}, "solution energy, eV": {"r²SCAN": 3.95, "PBEsol": 4.06, "RPBE": 3.46, "optB86b-vdW": 3.67}, "highest saddle over the guest's own element, eV": {"r²SCAN": 4.92, "PBEsol": 4.87, "RPBE": 4.21, "optB86b-vdW": 4.4}, "directions": "That barrier is for travel within the (0 1 0) plane or any equivalent.", "migration barrier in all three dimensions (an upper bound), eV": {"r²SCAN": 1.15, "PBEsol": 1.04, "RPBE": 0.95, "optB86b-vdW": 0.93}, "agreement": "r²SCAN, PBEsol, RPBE and optB86b-vdW put the migration barrier from 0.73 to 0.97 eV, a spread of 25% of r²SCAN's value."}, "rates": {"about": "Each is log₁₀ of a rate in s⁻¹, as ν exp(−E/kT) with that functional's energy. ν is 4.4 THz, the frequency in a sine-shaped well of the limiting hop's r²SCAN height, length and mass. That leaves out the entropy and the number of equivalent hops, which can add two or more decades, and an error of 0.1 eV is 0.75 decades at 400 °C.", "one interstitial's passages over the highest saddle": {"100 °C": {"r²SCAN": -0.5, "PBEsol": 1.6, "RPBE": 2.5, "optB86b-vdW": 2.8}, "400 °C": {"r²SCAN": 5.4, "PBEsol": 6.5, "RPBE": 7.0, "optB86b-vdW": 7.2}, "800 °C": {"r²SCAN": 8.1, "PBEsol": 8.8, "RPBE": 9.1, "optB86b-vdW": 9.2}}}, "the lowest form, in r²SCAN": {"form": "The guest is on a site of Ni, 0.17 Å from its centre. Empty or shared site: Ni (2.3 Å from the guest). An atom of Ni (2.5 Å from the guest) lies off the sites, 2.06 Å from an atom of Ni. An atom of Ni (2.5 Å from the guest) lies off the sites, 2.06 Å from an atom of Ni.", "guest's nearest atoms' distances, Å": {"Ni": [2.46, 2.47, 2.47, 2.52, 2.52, 2.53, 2.55, 2.55, 2.57], "Si": [2.6, 2.6, 2.62, 2.62]}, "guest's Bader charge, e": 1.16, "guest's Bader volume, Å³": 9.0, "guest's moment, μB": 1.04, "relaxation volume, Å³": 22.7, "guest's moment in the other methods, μB": {"PBEsol": 0.0, "RPBE": 0.53, "optB86b-vdW": 0.0}, "atoms around the guest (x y z from it, Å)": "Ni 0.00 1.57 1.90; Ni 1.86 1.59 0.38; Ni -1.86 1.59 0.38; Ni 1.03 1.57 -1.67; Ni -1.03 1.57 -1.67; Ni 0.00 -1.91 -1.65; Ni 1.74 -1.86 0.09; Ni -1.74 -1.86 0.09; Ni 0.00 -1.82 1.81; Si 1.91 -0.39 -1.72; Si -1.91 -0.39 -1.72; Si -1.79 -0.17 1.90; Si 1.79 -0.17 1.90; Ni 0.00 3.23 0.02; Ni 0.00 -0.10 -3.30; Ni -3.49 -0.16 0.10; Ni 3.49 -0.16 0.10"}, "the highest saddle, in r²SCAN": {"on a hop in which": "an atom of Ni moves 1.36 Å and the guest moves 1.32 Å", "guest's nearest atoms' distances, Å": {"Ni": [2.02, 2.16, 2.27, 2.45, 2.45, 2.48], "Si": [2.33, 2.33]}, "guest's Bader charge, e": 0.91, "guest's Bader volume, Å³": 8.7, "guest's moment, μB": 0.65, "relaxation volume, Å³": 23.7, "atoms around the guest (x y z from it, Å)": "Ni 0.00 -0.44 1.97; Ni 0.00 1.94 -0.96; Ni 0.00 -2.04 -0.98; Si -2.08 -0.20 -1.05; Si 2.08 -0.20 -1.05; Ni 1.73 1.54 0.81; Ni -1.73 1.54 0.81; Ni 0.00 -0.13 -2.47; Ni -1.71 -1.86 0.82; Ni 1.71 -1.86 0.82; Ni 0.00 1.72 2.62; Si -2.01 -0.12 2.67; Si 2.01 -0.12 2.67; Ni 0.00 3.35 0.91"}, "path": {"about": "Energies here are r²SCAN's with the quicker settings, over form A, which is the lowest with the final ones. These hops can be repeated without end, and each round advances the guest by 2.45 Å along [1 0 1] on average.", "forms": {"A": {"energy, eV": 0.0, "form": "The guest is on a site of Ni, 0.17 Å from its centre. Empty or shared site: Ni (2.3 Å from the guest). An atom of Ni (2.5 Å from the guest) lies off the sites, 2.06 Å from an atom of Ni. An atom of Ni (2.5 Å from the guest) lies off the sites, 2.06 Å from an atom of Ni."}, "B": {"energy, eV": 0.16, "form": "The guest is on a site of Ni, 0.07 Å from its centre. Empty or shared site: Ni (3.4 Å from the guest). An atom of Ni (2.4 Å from the guest) lies off the sites, 2.04 Å from an atom of Ni. An atom of Ni (4.4 Å from the guest) lies off the sites, 2.04 Å from an atom of Ni."}, "C": {"energy, eV": 0.21, "form": "The guest is on a site of Ni, 0.18 Å from its centre. Empty or shared site: Ni (2.6 Å from the guest). An atom of Ni (2.1 Å from the guest) lies off the sites, 2.04 Å from an atom of Ni. An atom of Ni (3.4 Å from the guest) lies off the sites, 2.04 Å from an atom of Ni."}, "D": {"energy, eV": 0.89, "form": "The guest lies off the sites, 1.43 Å from the nearest."}, "E": {"energy, eV": 0.1, "form": "The guest is on a site of Ni, 0.06 Å from its centre. Empty or shared site: Ni (3.5 Å from the guest). An atom of Ni (3.6 Å from the guest) lies off the sites, 2.03 Å from an atom of Ni. An atom of Ni (3.6 Å from the guest) lies off the sites, 2.03 Å from an atom of Ni."}}, "hops": [{"from": "B", "to": "C", "in which": "an atom of Ni moves 0.94 Å", "top, eV": 0.28}, {"from": "C", "to": "D", "in which": "an atom of Ni moves 1.36 Å and the guest moves 1.32 Å", "top, eV": 1.01}, {"from": "D", "to": "C", "in which": "an atom of Ni moves 1.36 Å and the guest moves 1.32 Å", "top, eV": 1.01}, {"from": "C", "to": "E", "in which": "an atom of Ni moves 0.94 Å", "top, eV": 0.28}, {"from": "E", "to": "C", "in which": "an atom of Ni moves 0.94 Å", "top, eV": 0.28}, {"from": "C", "to": "B", "in which": "an atom of Ni moves 0.94 Å", "top, eV": 0.28}]}, "run_times": ["r²SCAN relaxation of the perfect supercell, in our DFT code (108 atoms): 38 s on 16 vCPUs (AMD EPYC).", "r²SCAN single points at the full cutoff, on the fine mesh with a search for lower electronic states, and on the coarse mesh, in our DFT code, 5 runs (108 to 109 atoms): 40 to 80 s each on one H100.", "single points in PBEsol, RPBE, optB86b-vdW, in our DFT code, 2 runs (108 to 109 atoms): 28 to 105 s each on one H100.", "relaxations of a reference crystal or molecule in each functional, in our DFT code, 8 runs (1 to 8 atoms): 6 to 20 s each on 8 vCPUs (AMD EPYC).", "a search for forms and paths with the learned potential PET-MAD-S 1.6, which only proposes structures (109 atoms): 2,735 s on 8 vCPUs (Intel Xeon).", "a stretch of the search for the lowest path, which is many r²SCAN relaxations and elastic bands, in our DFT code (109 atoms): 1,277 s on one H100."]}